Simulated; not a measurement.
{"subject": "Segregation of F to the Σ17 (410)[001] symmetric tilt boundary of Cu (fcc)", "series": ["Guests at the Σ17 (410)[001] symmetric tilt boundary of Cu (fcc), in which the guest changes", "F at the grain boundaries of Cu (fcc), in which the boundary changes", "F at the Σ17 (410)[001] symmetric tilt boundary of fcc metals, in which the host changes"], "method": "Plane-wave PAW r²SCAN, at a cutoff of 570 eV, with no spin–orbit coupling, zero-point energy or entropy. The periodic cell has 162 sites and one guest for every 0.79 nm² of the boundary, 9.1 Å from its images. Its size is fixed, and its second boundary, whose atoms are held, is 12.0 Å away. The learned potential PET-MAD proposed forms at the boundary from 64 starts. r²SCAN relaxed 8 of those forms, mostly the likeliest to be lowest. The perfect crystal, in a cell of 108 sites, was searched likewise. The starts had the guest both on sites and in holes, and an atom that it replaces goes to the perfect crystal. A guest beside a vacancy wasn't tried, and a large one may lie lower there. Relaxations ran to 0.015 eV/Å, looser than the program's default, on 4 k-points with a Gaussian smearing of 0.25 eV. Each energy is a single point on 32 k-points, at a smearing of 0.15 eV, with a search for lower electronic states, extrapolated to no smearing. In those the program solves a few k-points and interpolates to the rest, which isn't its default, and the search's trials take a coarser mesh. The other cells' meshes are about as dense. The other methods are such single points on r²SCAN's lowest structures, scaled to their own volume of Cu: PBEsol (510 eV, lengths × 0.9964) and RPBE (510 eV, lengths × 1.0269). Neighbours are an element's atoms up to 1.25 times as far as its nearest. A segregation energy is a form's energy less that of the guest's lowest form in the perfect crystal, so a negative one means that the boundary binds it. Whether the guest would dissolve or precipitate isn't tested.", "known_errors": "In our tests on 14 cases in metals, twice the area moved the lowest segregation energy by 0.04 eV on average (6% of the mean size, and at most 0.20 eV), and the change in the work of separation by 0.05 eV on average (5% of the mean size, and at most 0.39 eV). Harder searches on other potentials found a form over 0.05 eV lower, in the bulk or at the boundary, in none of 40 random cases, and on the faces in 1 of 40.", "lab_check": "This sort missed its lab check, of segregation energies in metals. Differences between guests' enthalpies in one metal were off by 0.43 eV, or 139% of their measured size. The median of three of our higher-energy boundaries stood for a polycrystal. Ours is the lowest site's energy at 0 K, while a measurement is made hot, and averages over many sites.", "clean_boundary": {"method": "r²SCAN", "crystal": "fcc", "sigma": 17, "disorientation_deg": 28.07, "energy_J_m2": 0.984, "excess_volume_A": 0.25, "work_of_separation_J_m2": 2.79, "roomiest_hole_radius_A": 2.03, "roomiest_hole_radius_in_the_bulk_A": 1.79, "repeat_in_coincidence_cells": 1, "found_by": "A search of 1,750 trials on interatomic potentials, ranked by the learned PET-MAD, varied the grains' slide, the boundary's number of atoms and its repeat, at the crystal's composition. r²SCAN relaxed the lowest candidates, and this is the lowest of those that ended soundly, or the simplest that ties with it."}, "in_the_perfect_crystal": [{"form": "in place of Cu", "r²SCAN": {"site_without_the_guest": {"neighbours": "12 Cu at a mean 2.53 Å", "Voronoi_volume_A3": 11.4}, "guest_off_that_site_A": 0.41, "guest_to_neighbours_A": {"Cu": [2.27, 2.3, 2.31, 2.34, 2.56, 2.56, 2.62, 2.62, 2.81, 2.83, 2.84]}, "guest_Voronoi_volume_A3": 11.7, "largest_move_of_the_host_A": 0.05, "guest_Bader_charge_e": -0.75}}, {"form": "interstitial", "r²SCAN": {"nearest_site_of_the_clean_cell_A": 1.54, "guest_to_neighbours_A": {"Cu": [1.92, 1.92, 1.93, 1.93]}, "guest_Voronoi_volume_A3": 9.8, "largest_move_of_the_host_A": 0.38, "guest_Bader_charge_e": -0.76, "above_the_lowest_eV": 0.9}}], "at_the_boundary": [{"form": "in place of Cu, 0.8 Å from the plane", "such_places_per_nm2": 7.59, "r²SCAN": {"site_without_the_guest": {"neighbours": "10 Cu at a mean 2.48 Å", "Voronoi_volume_A3": 11.9}, "guest_off_that_site_A": 0.94, "guest_to_neighbours_A": {"Cu": [2.06, 2.11, 2.11, 2.25]}, "guest_Voronoi_volume_A3": 12.7, "largest_move_of_the_host_A": 0.42, "guest_Bader_charge_e": -0.77, "segregation_energy_eV": -1.17}}, {"form": "near a site of Cu, whose atom it has pushed into a hole, 0.9 Å from the plane", "such_places_per_nm2": 7.59, "r²SCAN": {"site_without_the_guest": {"neighbours": "10 Cu at a mean 2.48 Å", "Voronoi_volume_A3": 11.9}, "guest_off_that_site_A": 1.13, "guest_to_neighbours_A": {"Cu": [2.07, 2.1, 2.15, 2.22]}, "guest_Voronoi_volume_A3": 12.4, "largest_move_of_the_host_but_for_the_pushed_atom_A": 0.61, "guest_Bader_charge_e": -0.77, "segregation_energy_eV": -1.06}}, {"form": "near a site of Cu, whose atom it has pushed into a hole, on the plane", "such_places_per_nm2": 3.79, "r²SCAN": {"site_without_the_guest": {"neighbours": "14 Cu at a mean 2.78 Å", "Voronoi_volume_A3": 14.5}, "guest_off_that_site_A": 0.77, "guest_to_neighbours_A": {"Cu": [2.05, 2.18, 2.19, 2.41, 2.43]}, "guest_Voronoi_volume_A3": 12.4, "largest_move_of_the_host_but_for_the_pushed_atom_A": 0.27, "guest_Bader_charge_e": -0.77, "segregation_energy_eV": -0.9}}, {"form": "interstitial, 0.7 Å from the plane", "such_places_per_nm2": 7.59, "r²SCAN": {"nearest_site_of_the_clean_cell_A": 1.28, "guest_to_neighbours_A": {"Cu": [1.96, 2.12, 2.13, 2.13]}, "guest_Voronoi_volume_A3": 11.2, "largest_move_of_the_host_A": 0.74, "guest_Bader_charge_e": -0.77, "segregation_energy_eV": -0.84}}, {"form": "interstitial, 0.5 Å from the plane", "such_places_per_nm2": 15.18, "r²SCAN": {"nearest_site_of_the_clean_cell_A": 1.38, "guest_to_neighbours_A": {"Cu": [2.0, 2.04, 2.07, 2.12, 2.43]}, "guest_Voronoi_volume_A3": 10.6, "largest_move_of_the_host_A": 0.65, "guest_Bader_charge_e": -0.78, "segregation_energy_eV": -0.79}}, {"form": "interstitial, 0.9 Å from the plane", "such_places_per_nm2": 15.18, "r²SCAN": {"nearest_site_of_the_clean_cell_A": 1.31, "guest_to_neighbours_A": {"Cu": [1.96, 2.02, 2.08, 2.15]}, "guest_Voronoi_volume_A3": 10.8, "largest_move_of_the_host_A": 0.7, "guest_Bader_charge_e": -0.78, "segregation_energy_eV": -0.78}}, {"form": "in place of Cu, on the plane (the tightest site)", "such_places_per_nm2": 3.79, "r²SCAN": {"site_without_the_guest": {"neighbours": "10 Cu at a mean 2.42 Å", "Voronoi_volume_A3": 10.8}, "guest_off_that_site_A": 0.58, "guest_to_neighbours_A": {"Cu": [2.1, 2.1, 2.17, 2.17, 2.52, 2.54]}, "guest_Voronoi_volume_A3": 11.0, "largest_move_of_the_host_A": 0.11, "guest_Bader_charge_e": -0.77, "segregation_energy_eV": -0.72}}, {"form": "in place of Cu, on the plane (the roomiest site)", "such_places_per_nm2": 3.79, "r²SCAN": {"site_without_the_guest": {"neighbours": "14 Cu at a mean 2.78 Å", "Voronoi_volume_A3": 14.5}, "guest_off_that_site_A": 0.82, "guest_to_neighbours_A": {"Cu": [2.21, 2.24, 2.24, 2.29]}, "guest_Voronoi_volume_A3": 14.5, "largest_move_of_the_host_A": 0.1, "guest_Bader_charge_e": -0.75, "segregation_energy_eV": -0.57}}], "lowest_form": {"segregation_energy_eV": {"r²SCAN": -1.17, "PBEsol": -1.08, "RPBE": -1.0}, "agreement": "The methods agree on the sign. In r²SCAN, PBEsol and RPBE the boundary binds the guest. They span 0.17 eV, or 15% of the largest."}, "cohesion": {"method": "The cell is parted at the weakest cut that was found for the clean boundary (others may be as weak) by 13 Å of vacuum, with a dipole correction, and relaxed. The change in the work of separation is the guest's energy on the faces less that in its lowest form at the boundary (Rice and Wang's measure), so a positive one strengthens it and a negative one embrittles it. This is ideal brittle parting, with no plasticity, and it matters only as far as the guest gathers there. r²SCAN relaxed 5 of the potential's forms on the faces.", "lab_check": "This sort passed its lab check, of the sign of a guest's effect on cohesion in metals. Most of those measurements are loose, and the size of the change is unchecked.", "with_the_guest_in_its_lowest_form_on_or_just_under_either_face": {"form": "1.3 Å beyond the outermost plane of a face, with one Cu site left empty 2.8 Å away", "r²SCAN": {"site_without_the_guest": {"neighbours": "6 Cu at a mean 2.46 Å"}, "guest_off_that_site_A": 2.84, "guest_to_neighbours_A": {"Cu": [1.92, 1.94]}, "largest_move_of_the_host_A": 0.17, "guest_Bader_charge_e": -0.72, "change_in_work_function_eV": 0.55, "segregation_energy_eV": -2.79}, "change_in_work_of_separation_eV_per_guest": {"r²SCAN": -1.61, "PBEsol": -1.78, "RPBE": -1.62}, "at_this_coverage": {"r²SCAN": {"J_m2": -0.33, "percent_of_the_clean_work": -11.7}}, "agreement": "The methods agree on the sign. In r²SCAN, PBEsol and RPBE it lowers the work of separation of the boundary. They span 0.17 eV, or 10% of the largest."}, "with_the_guest_left_where_that_cut_finds_it": {"form": "0.5 Å beyond the outermost plane of a face, with one Cu site left empty 3.0 Å away", "r²SCAN": {"site_without_the_guest": {"neighbours": "6 Cu at a mean 2.46 Å"}, "guest_off_that_site_A": 2.96, "guest_to_neighbours_A": {"Cu": [1.95, 1.95]}, "largest_move_of_the_host_A": 0.14, "guest_Bader_charge_e": -0.73, "change_in_work_function_eV": 0.3, "segregation_energy_eV": -2.43}, "change_in_work_of_separation_eV_per_guest": {"r²SCAN": -1.26, "PBEsol": -1.42, "RPBE": -1.29}, "at_this_coverage": {"r²SCAN": {"J_m2": -0.26, "percent_of_the_clean_work": -9.2}}, "agreement": "The methods agree on the sign. In r²SCAN, PBEsol and RPBE it lowers the work of this parting, which isn't the easiest. They span 0.16 eV, or 11% of the largest."}}, "structure": {"about": "The lowest form at the boundary, relaxed in r²SCAN, in Å, from the guest outwards. The boundary is normal to z.", "cell": [[5.363, -7.371, 0.0], [5.363, 7.371, 0.0], [0.0, 0.0, 23.923]], "atoms": "F 0.00 0.00 0.00; Cu 0.73 0.55 1.85; Cu 0.70 -1.44 -1.37; Cu -1.34 -1.14 1.16; Cu -1.14 0.28 -1.92; Cu -1.18 2.47 -0.73; Cu 0.65 2.69 0.77; Cu 2.63 -1.09 1.01; Cu -2.96 0.63 -0.31; Cu 0.67 -2.85 0.88; Cu 2.43 0.26 -1.90; Cu 0.66 2.04 -2.33; Cu -1.11 -3.09 -0.98; Cu 0.66 -1.55 3.05; Cu -1.12 2.33 2.34; Cu 2.47 2.43 -0.71; Cu -2.93 -1.50 -1.34; Cu -2.99 0.60 2.01; Cu 0.65 -0.16 -3.60; Cu -1.12 0.14 3.52; Cu -1.13 -1.88 -3.16; Cu 2.41 -3.09 -0.97; Cu -2.93 2.74 0.85; Cu 2.43 2.34 2.34; Cu -2.99 -2.88 0.83; Cu 4.20 0.64 -0.31; Cu -2.94 2.03 -2.36; Cu 2.44 0.13 3.53; Cu -1.16 -3.17 2.72; Cu 0.65 4.24 -1.03; Cu 2.43 -1.88 -3.16; Cu 0.65 1.91 3.99; Cu -1.13 1.58 -4.05; Cu -2.98 -1.55 3.05; Cu 0.65 -3.58 -2.75; Cu -2.92 -0.18 -3.58; Cu 4.21 -1.50 -1.33; Cu -1.07 4.48 0.85; Cu 4.27 0.61 2.00; Cu -1.13 -4.61 0.85; Cu -1.15 3.78 -2.78; Cu 2.47 -3.16 2.71; Cu 2.43 1.58 -4.05; Cu 0.65 4.14 2.69; Cu 0.65 -4.96 -0.69; Cu -4.73 0.20 -1.89; Cu 2.45 3.78 -2.77; Cu 0.65 -0.25 5.28; Cu -2.91 1.98 4.05; Cu -1.14 -1.95 4.87; Cu 0.65 -2.33 -4.93; Cu -1.14 -0.61 -5.34; Cu 4.22 -0.19 -3.59; Cu 0.65 -4.98 2.40; Cu 0.65 3.32 -4.51; Cu 2.45 -1.96 4.87; Cu 0.66 -3.65 4.47; Cu -1.12 3.70 4.45; Cu 2.43 -0.61 -5.34; Cu 0.65 1.12 -5.77; Cu -1.13 -5.34 -2.36; Cu -4.72 0.19 3.63; Cu -1.13 1.50 5.72; Cu -2.91 -0.23 5.27; Cu -1.13 -4.05 -4.51; Cu -2.92 -2.33 -4.93; Cu 2.42 3.70 4.45; Cu -2.94 3.32 -4.51; Cu 0.64 5.47 -3.18; Cu 2.43 1.50 5.73; Cu 0.65 6.40 0.77; Cu -2.93 1.11 -5.76; Cu -1.08 5.82 3.04; Cu 4.21 -0.23 5.28; Cu -1.15 -5.39 4.05; Cu -1.14 2.86 -6.22; Cu 0.65 3.25 6.17; Cu 0.65 -2.38 6.62; Cu 0.65 -5.80 -4.05; Cu -4.71 -0.61 -5.33; Cu -1.15 5.04 -4.93; Cu -1.14 -0.66 7.03; Cu 0.64 -1.04 -7.09; Cu 4.22 1.11 -5.76; Cu 2.43 2.86 -6.22; Cu 0.65 5.41 4.87; Cu -1.14 -2.76 -6.68; Cu 2.44 -0.66 7.03; Cu -1.15 -4.10 6.19; Cu 0.65 1.07 7.45; Cu -2.91 3.26 6.20; Cu -2.93 -2.38 6.62; Cu -1.14 0.65 -7.51; Cu 2.43 -2.76 -6.68; Cu 0.64 -4.51 -6.23; Cu -2.93 -1.05 -7.09; Cu 2.43 0.65 -7.51; Cu -2.92 1.08 7.45; Cu 0.64 4.61 -6.68; Cu 0.65 -5.84 5.75; Cu 0.64 2.40 -7.92; Cu 4.22 -1.05 -7.09; Cu -1.13 4.99 6.62; Cu -1.14 2.82 7.90; Cu -4.72 -0.65 7.02; Cu 4.22 1.08 7.45; Cu 2.43 2.82 7.90; Cu -2.93 2.39 -7.91; Cu 0.64 -1.07 8.78; Cu -4.72 0.65 -7.51; Cu -1.15 -2.79 8.37; Cu 0.64 -3.17 -8.39; Cu -1.15 -1.47 -8.92; Cu 0.65 -4.54 7.91; Cu 2.44 -2.79 8.37; Cu -1.14 0.63 9.19; Cu 0.64 0.15 -9.27; Cu -2.93 -1.07 8.78; Cu 2.43 -1.47 -8.92; Cu -1.15 -4.98 -7.91; Cu -2.93 -3.17 -8.38; Cu -1.14 4.20 -8.38; Cu 2.43 0.63 9.19; Cu 0.65 4.58 8.36; Cu -2.93 0.15 -9.27; Cu 4.22 -1.07 8.78; Cu -1.15 1.99 -9.59; Cu 0.64 2.37 9.60; Cu 2.43 1.99 -9.59; Cu 4.22 0.15 -9.27; Cu -2.93 2.38 9.60; Cu -4.72 0.63 9.19; Cu 0.64 -3.18 10.07; Cu -1.15 -3.60 -9.97; Cu 0.64 3.77 -9.97; Cu 0.64 5.90 -8.93; Cu -1.15 -1.47 10.61; Cu 2.43 -3.60 -9.97; Cu -1.14 -5.00 9.60; Cu -2.93 -3.18 10.06; Cu -1.14 4.19 10.06; Cu 0.64 0.15 10.95; Cu 2.43 -1.47 10.61; Cu 0.64 -5.38 -9.59; Cu -1.14 -0.18 -11.12; Cu 0.64 1.63 -11.12; Cu 0.64 -2.03 -11.12; Cu -2.93 0.15 10.95; Cu 2.43 -0.18 -11.12; Cu -1.15 1.99 11.27; Cu -2.93 1.63 -11.12; Cu -2.93 -2.03 -11.12; Cu 2.43 1.99 11.27; Cu 4.22 0.15 10.95; Cu -4.72 -0.18 -11.12; Cu 0.64 5.90 10.60; Cu -1.15 -3.60 11.65; Cu 0.64 3.77 11.65; Cu -1.15 5.34 -11.12; Cu 2.43 -3.60 11.65; Cu 0.64 -5.38 11.27; Cu -1.15 -5.74 -11.12"}, "run_times": ["relaxations with the learned potential PET-MAD, which propose the guest's sites, 4 runs (108 to 162 atoms): 140 to 595 s each on 16 vCPUs (AMD EPYC, Intel Xeon).", "r²SCAN relaxation, 5 runs (108 to 109 atoms): 110 to 409 s each on 8 vCPUs (AMD EPYC).", "r²SCAN single point, with a search for lower electronic states, in the DFT code, 14 runs (108 to 163 atoms): 37 to 107 s each on one H100.", "r²SCAN single point, with a search for lower electronic states, in the DFT code (109 atoms): 39 s on one H200.", "PBEsol stresses of the perfect crystal, for its lattice, in the DFT code (1 atoms): 4 s on 16 vCPUs (AMD EPYC).", "PBEsol single point, with a search for lower electronic states, in the DFT code, 7 runs (108 to 162 atoms): 25 to 44 s each on one H100.", "RPBE stresses of the perfect crystal, for its lattice, in the DFT code (1 atoms): 5 s on 16 vCPUs (AMD EPYC).", "RPBE single point, with a search for lower electronic states, in the DFT code, 7 runs (108 to 162 atoms): 25 to 55 s each on one H100.", "r²SCAN relaxation, 9 runs (162 to 163 atoms): 137 to 444 s each on 16 vCPUs (AMD EPYC, Intel Xeon, Intel Xeon 6975P-C).", "r²SCAN relaxation, 14 runs (162 to 163 atoms): 11 to 25 s each on one H100.", "r²SCAN single point, with a search for lower electronic states, in the DFT code (162 atoms): 1,632 s on 16 vCPUs (Intel Xeon)."]}